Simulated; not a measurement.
{"series": "Adsorption of BCl3 on NHx-ended silicon nitride", "what_changes": "its form and face", "about": "These values are gathered from the members' own records, and the series may have further members that aren't given here. A pair of members is compared in the methods that have both. The methods disagree on it if two put it in opposite orders, each by more than any stated margin, and it's otherwise too close to tell if one is within that margin. Signs are counted likewise. A percentage is null where the mean size is within the margin. Agreement between methods doesn't show that they're right.", "quantities": [{"quantity": "adsorption energy, in eV", "methods_and_checks": ["Plane-wave PAW DFT, with one adsorbate in a periodic slab's cell. A learned potential proposed the poses, r²SCAN+rVV10 relaxed the best, and the other functionals took its lowest structure, which they relaxed again on metals and left as it was elsewhere, so another form may be lower in them. Each value is for the lowest structure found in which the adsorbate stays whole, counted from the clean slab and the free adsorbate, and is negative for binding. A member that reacted in every start, or in effect in its lowest structure, is missing. Reactions weren't searched for and no barrier was calculated, so a member with no remark on a lower product may be only metastable too. Members can also differ in their cell, as each one's coverage shows, and unlike surfaces in their slab's thickness and in how fully they're ended."], "members": [{"member": "β-Si₃N₄(0001) with 6.0 NH₂ and 6.0 NH per nm²", "note": "0.7 per nm²; B bonded to the surface's N at 1.57 Å, hydrogen-bonded; its class is unchecked against measurements", "r²SCAN+rVV10": -1.67, "rev-vdW-DF2": -1.53, "RPBE-D3": -1.55, "HSE06-D3": -1.82, "ωB97M-V": -1.73}, {"member": "β-Si₃N₄(10-10) with 4.5 NH₂ and 4.5 NH per nm²", "note": "0.8 per nm²; B bonded to the surface's N at 1.58 Å, hydrogen-bonded; its class is unchecked against measurements", "r²SCAN+rVV10": -1.75, "rev-vdW-DF2": -1.68, "RPBE-D3": -1.63, "HSE06-D3": -1.91, "ωB97M-V": -1.84}, {"member": "amorphous Si₃N₄ with 4.3 NH₂ and 4.3 NH per nm²", "note": "0.9 per nm²; B bonded to the surface's N at 1.55 Å, hydrogen-bonded; counted from a metastable form of the clean slab; its class is unchecked against measurements", "r²SCAN+rVV10": -1.78, "rev-vdW-DF2": -1.68, "RPBE-D3": -1.62, "HSE06-D3": -1.96, "ωB97M-V": -1.88}], "agreement": {"margin": 0.05, "all methods": {"on_each_member's_sign": {"agree": 3, "disagree": 0}, "on_each_pair's_order": {"agree": 2, "disagree": 0, "too_close_to_tell": 1}}, "rev-vdW-DF2 against r²SCAN+rVV10": {"on_each_member's_sign": {"agree": 3, "disagree": 0}, "on_each_pair's_order": {"agree": 2, "disagree": 0, "too_close_to_tell": 1}, "mean_difference": 0.103, "mean_absolute_difference_as_percent_of_the_mean_size": 6.0, "mean_absolute_difference_in_changes_between_members_as_percent_of_their_mean_size": 63.6}, "RPBE-D3 against r²SCAN+rVV10": {"on_each_member's_sign": {"agree": 3, "disagree": 0}, "on_each_pair's_order": {"agree": 2, "disagree": 0, "too_close_to_tell": 1}, "mean_difference": 0.133, "mean_absolute_difference_as_percent_of_the_mean_size": 7.7, "mean_absolute_difference_in_changes_between_members_as_percent_of_their_mean_size": 36.4}, "HSE06-D3 against r²SCAN+rVV10": {"on_each_member's_sign": {"agree": 3, "disagree": 0}, "on_each_pair's_order": {"agree": 2, "disagree": 0, "too_close_to_tell": 1}, "mean_difference": -0.163, "mean_absolute_difference_as_percent_of_the_mean_size": 9.4, "mean_absolute_difference_in_changes_between_members_as_percent_of_their_mean_size": 27.3}, "ωB97M-V against r²SCAN+rVV10": {"on_each_member's_sign": {"agree": 3, "disagree": 0}, "on_each_pair's_order": {"agree": 2, "disagree": 0, "too_close_to_tell": 1}, "mean_difference": -0.0833, "mean_absolute_difference_as_percent_of_the_mean_size": 4.8, "mean_absolute_difference_in_changes_between_members_as_percent_of_their_mean_size": 36.4}}}]}